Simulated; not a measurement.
{"series": "Vacancies, alone or with a guest, diffusing along the coincidence interface of C54 TiSi2(001) with hcp Co(0001)", "what_changes": "the moving element", "about": "These values are gathered from the members' own records, and the series may have further members that aren't given here. A pair of members is compared in the methods that have both. The methods disagree on it if two put it in opposite orders, each by more than any stated margin, and it's otherwise too close to tell if one is within that margin. Signs are counted likewise. A percentage is null where the mean size is within the margin. Agreement between methods doesn't show that they're right.", "quantities": [{"quantity": "migration barrier in the easiest direction, in eV", "methods_and_checks": ["Each migration barrier counts from the lowest state in its own cell, so an interface that binds the mover can have a higher one than the crystal and still carry more. A migration barrier leaves out the cost of forming the defect. Antisites weren't sought beside a guest, while one of the host's own defects stands for any small group that was found with that atom less or more. Guests weren't tried inside the liner or cap. This sort missed its lab check, of activation energies along wires' interfaces. Differences between liners or caps were off by 0.39 eV, or 128% of their measured size. Real liners and caps are often amorphous, and ours are crystals."], "members": [{"member": "the Si vacancy"}, {"member": "S in place of Si, with one Si vacancy"}, {"member": "the Ti vacancy"}]}, {"quantity": "segregation energy of the lowest state, in eV (negative where it's bound)", "methods_and_checks": ["Each migration barrier counts from the lowest state in its own cell, so an interface that binds the mover can have a higher one than the crystal and still carry more. A migration barrier leaves out the cost of forming the defect. Antisites weren't sought beside a guest, while one of the host's own defects stands for any small group that was found with that atom less or more. Guests weren't tried inside the liner or cap. This sort missed its lab check, of activation energies along wires' interfaces. Differences between liners or caps were off by 0.39 eV, or 128% of their measured size. Real liners and caps are often amorphous, and ours are crystals. "], "members": [{"member": "the Si vacancy"}, {"member": "S in place of Si, with one Si vacancy"}, {"member": "the Ti vacancy"}]}, {"quantity": "migration barrier in the easiest direction less the perfect crystal's, in eV", "methods_and_checks": ["Each migration barrier counts from the lowest state in its own cell, so an interface that binds the mover can have a higher one than the crystal and still carry more. A migration barrier leaves out the cost of forming the defect. Antisites weren't sought beside a guest, while one of the host's own defects stands for any small group that was found with that atom less or more. Guests weren't tried inside the liner or cap. This sort missed its lab check, of activation energies along wires' interfaces. Differences between liners or caps were off by 0.39 eV, or 128% of their measured size. Real liners and caps are often amorphous, and ours are crystals."], "members": [{"member": "the Si vacancy"}, {"member": "S in place of Si, with one Si vacancy"}, {"member": "the Ti vacancy"}]}, {"quantity": "activation energy of that mover's dilute flux in the easiest direction less the perfect crystal's, in eV (with the segregation energy counted)", "methods_and_checks": ["Each migration barrier counts from the lowest state in its own cell, so an interface that binds the mover can have a higher one than the crystal and still carry more. A migration barrier leaves out the cost of forming the defect. Antisites weren't sought beside a guest, while one of the host's own defects stands for any small group that was found with that atom less or more. Guests weren't tried inside the liner or cap. This sort missed its lab check, of activation energies along wires' interfaces. Differences between liners or caps were off by 0.39 eV, or 128% of their measured size. Real liners and caps are often amorphous, and ours are crystals. "], "members": [{"member": "the Si vacancy"}, {"member": "S in place of Si, with one Si vacancy"}, {"member": "the Ti vacancy"}]}]}